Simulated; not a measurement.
{"formula": "RuAs3O9", "space_group": "P-1", "property": "orbital make-up of the electronic states", "method": {"name": "r²SCAN, with Löwdin's projections of the states", "program": "our DFT code", "known_error": "In our tests on 61 crystals, our DFT code and VASP agreed within 0.05 eV on a centre and 1 point on a share nine times in ten, but another choice of orbitals often changes a share by 10 to 60% of itself, and typically moves a centre by 0.1 eV, or by 0.3 for an early metal's d and 0.7 for a metal's p."}, "notes": ["Our DFT code projects the states on free atoms' orbitals, made orthogonal by Löwdin's method, and our own script averages over energy, so counts and shares are approximate.", "A shell's centre is the mean energy of the middle 80% of its filled states, over all its element's atoms, and its marks are the means around their 10% and 90% points. Its count includes its share of the bonds, so a formally empty shell has one too.", "What a shell has below the lowest energy that is counted, as in the 2s bands of N, O and F, is left out, so its count can be short.", "Energies are from the valence-band top, and states are counted down to −12 eV, or −17 for As 4s. A shell may have gaps between its marks, so its centre is a mean and needn't be a level. Weight in a distant band can pull a mark far out, and the centre too.", "The shares of the highest filled and the lowest empty state are means over any states that are degenerate with them. Those within 0.3 eV can differ, since a flatter band nearby can outweigh that state.", "The rest of the states lies in shells that aren't named, such as most elements' outer s, or in no orbital, as between the atoms. Most metals' empty p shells aren't projected on, so their neighbours' counts and shares take in part of that weight.", "The remaining notes are on the crystal's structure and ground state.", "r²SCAN can choose the wrong magnetic order, or give one to a crystal that really has none."], "caution": "The crystal's structure or ground state is in some doubt; see the notes after the results.", "structure": {"cell": {"a": 5.264, "b": 7.535, "c": 10.504, "alpha": 97.38, "beta": 92.92, "gamma": 92.53}, "sites": [["Ru", "1a", 0, 0, 0], ["Ru", "1g", 0, 0.5, 0.5], ["As", "2i", 0.2295, 0.3102, 0.2285], ["As", "2i", 0.4657, 0.039, 0.8212], ["As", "2i", 0.4931, 0.3403, 0.6361], ["O", "2i", 0.0727, 0.2544, 0.0871], ["O", "2i", 0.0679, 0.3006, 0.3595], ["O", "2i", 0.1569, 0.0669, 0.841], ["O", "2i", 0.1786, 0.3648, 0.6281], ["O", "2i", 0.3286, 0.8834, 0.058], ["O", "2i", 0.3384, 0.6486, 0.4917], ["O", "2i", 0.3695, 0.5238, 0.2259], ["O", "2i", 0.4603, 0.8702, 0.3185], ["O", "2i", 0.5005, 0.1851, 0.2379]], "relaxed_in": "r²SCAN", "starting_structure": "a guess, made by putting other elements into another crystal's structure, and relaxing or resizing it with learned potentials"}, "values": {"filled_shells": {"Ru 4d": {"electrons_per_atom": 6.1, "centre_eV": -2.39, "lower_mark_eV": -7.2, "upper_mark_eV": -0.2}, "As 4s": {"electrons_per_atom": 0.6, "centre_eV": -11.31, "lower_mark_eV": -13.3, "upper_mark_eV": -5.7}, "As 4p": {"electrons_per_atom": 1.1, "centre_eV": -7.35, "lower_mark_eV": -9.3, "upper_mark_eV": -4.4}, "O 2p": {"electrons_per_atom": 4.7, "centre_eV": -5.03, "lower_mark_eV": -8.3, "upper_mark_eV": -3.2}}, "shares_within_0.3_eV_of_the_valence_band_top_percent": {"Ru 4d": 76, "O 2p": 19, "As 4p": 2, "As 4s": 1, "the rest": 2}, "shares_within_0.3_eV_of_the_conduction_band_bottom_percent": {"Ru 4d": 77, "O 2p": 17, "As 4p": 3, "As 4s": 1, "the rest": 2}, "shares_of_the_highest_filled_state_percent": {"Ru 4d": 72, "O 2p": 24, "As 4p": 1, "As 4s": 1, "the rest": 2}, "shares_of_the_lowest_empty_state_percent": {"Ru 4d": 76, "O 2p": 15, "As 4p": 5, "As 4s": 1, "the rest": 3}}, "ground_state": {"method": "r²SCAN", "program": "our DFT code", "energy_above_hull_meV_per_atom": 67, "magnetic_order": "ferrimagnetic"}, "notes_on_the_results": {"notes": ["The remaining notes are on the crystal's structure and ground state.", "Its opposed Ru moments are equal, as in an antiferromagnet, and it counts as ferrimagnetic only because no symmetry relates their sites.", "Without a U, the gap in r²SCAN of a compound with moments on an open d shell can be several times too narrow.", "The ground state leaves out spin–orbit coupling, which is strong on Ru, and can change or remove the moments, and with them the order and any gap."]}, "run_times": {"this_property": ["Our DFT code, r²SCAN single point with density of states (26 atoms, 72 k-points, 528-point k-mesh for the density of states, spin-polarised): 3.5 min on 16 vCPUs (AMD EPYC)."]}}